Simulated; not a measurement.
{"property": "nucleation of a metal on a surface: a small cluster, flat against heaped", "metal": "Sb", "atoms": 2, "substrate": "bare Si(100), with buckled dimers (p(2×2))", "series": ["Sb clusters on bare Si(100), with buckled dimers (p(2×2)), by the number of atoms", "Clusters of 2 atoms on bare Si(100), with buckled dimers (p(2×2)), by the metal", "Clusters of 2 Sb atoms, by the substrate"], "slab": "The slab was cut from the bulk crystal, with 7 atomic layers and an H-capped back. The lowest 2 layers and their H are held. Its cell has 72 atoms. The p(2×2) buckling stands in for the real face's closely related c(4×2).", "method": "Plane-wave PAW DFT, with a dipole correction, a 2×2 k-mesh shifted off Γ and 0.03 eV of Gaussian smearing, from which the energies are extrapolated to none. r²SCAN+rVV10 (cutoff 510 eV) chose the structures. PBEsol (510 eV) and rev-vdW-DF2 (510 eV) relaxed those again wherever they give a value, with no wider search. All are on r²SCAN+rVV10's lattice. HSE06+D3(BJ) (510 eV) gives single points on r²SCAN+rVV10's structures. In the DFT code each final energy had a search for lower electronic states with collinear spins, which doesn't try every magnetic order. There is no spin–orbit, zero-point or thermal term, and no vibrations were calculated. The free atom is in each method's lowest state, which needn't be the real atom's.", "search": "The learned potentials PET-MAD-S v1.6.0 and PET-OMat-S v1.0.0 (with D3) and a third one relaxed 350 random, grown and altered starts, and any that split or came within 4.3 Å of its periodic image was dropped. r²SCAN+rVV10 at 450 eV on a 1×1 k-mesh shifted off Γ began to relax 7 of their low structures, and went on with 4, of which 1 had the full settings. A potential also chose some of the relaxations' steps, but every structure here ends on DFT's own forces (at most 0.06 eV/Å, or 0.08 in the other relaxed methods). In PBEsol and rev-vdW-DF2 the lone adatom is a lower one, at another site or spin than the one that is printed, from a separate search for its diffusion in the same cell. The clusters had no such search, so that is left out of the agreement on the binding's sign.", "definitions": "A cluster is heaped if an atom sits on top of others, or stands over 1.2 Å above one and clearly further from the slab, so an upright one counts. Any other is called flat, and can be tilted, puckered or even three-dimensional. Either may be a saddle. One under which a bond of the slab has parted counts apart, as reacted. Reactions, alloying and defects weren't searched for. But for their difference, the energies are of the lower of flat and heaped, and a positive binding is a gain.", "known_errors": "This method missed our own marks against measurements. In r²SCAN+rVV10, dimers' binding on metals had a median error of 47% (0.09 eV; always guessing the measured median gives 34%), too strong in 6 of 14, with the right sign in 10 of 11 changes over 0.1 eV. Lone atoms' binding, nearly all on metals, had a median error of 26% (0.53 eV; always guessing the measured median gives 15%), too strong in 21 of 26, with the right sign in 48 of 62 changes over 0.1 eV. Whether the flat cluster of six is the lower gave the observed wetting in 50 of 59 pairs, and wrongly said 'wets' in 9 and 'does not wet' in 0, while guessing that metals alone are wetted gets 50. No nitride, silica or passivated face was among these. A search of twice the effort from another seed, on 25 random pairs of this sort, ended over 0.1 eV lower for 8 of 129 structures and as much higher for 1 (by at most 1.2 eV, or 11% of that one's binding against free atoms). It found 6 forms that the first hadn't, and missed 3. With a denser mesh (and a metal one layer thicker) or a wider sheet, the binding per atom of 12 clusters of four against free atoms moved by at most 0.09 eV (2%). Heaped less flat moved by at most 0.11 eV (10% of its mean size), but for one case whose new search missed the lowest heap, by 2.0 eV.", "doubts": ["Some of these results are doubtful; see the notes after them."], "energies_eV": {"binding per atom, against lone adatoms": {"r²SCAN+rVV10": 0.76, "PBEsol": 0.67, "rev-vdW-DF2": 0.75, "HSE06+D3(BJ)": 0.8}, "binding of the last atom, against a lone adatom": {"r²SCAN+rVV10": 1.51, "PBEsol": 1.34, "rev-vdW-DF2": 1.51, "HSE06+D3(BJ)": 1.59}, "binding per atom, against free atoms": {"r²SCAN+rVV10": 3.75, "PBEsol": 3.95, "rev-vdW-DF2": 3.72, "HSE06+D3(BJ)": 3.83}}, "agreement_on_the_sign": {"binding per atom, against lone adatoms": "all 2 methods agree"}, "forms_not_found": {"heaped": "Of the heaped structures that r²SCAN+rVV10 followed, 2 became flat."}, "structures_in_r²SCAN+rVV10": {"surface_cell_ang": [[10.87, 0.0], [0.0, 10.87]], "flat": {"shape": "a line", "raised_atoms": 0, "distances_between_neighbours_ang": [2.88], "each_atom's_nearest_in_the_slab_ang": ["Si 2.62, Si 2.63", "Si 2.62, Si 2.63"], "heights_over_the_clean_slab's_highest_atom_but_H_ang": [1.92, 1.92], "largest_move_of_a_slab_atom_but_H_ang": 0.44, "bader_charge_e": 0.03, "atoms'_Hirshfeld_moments_muB": [0.0, 0.0], "moment_of_the_cell_muB": 0.0, "highest_filled_and_lowest_empty_level_on_the_mesh_from_the_vacuum_eV": [-5.05, -4.29], "binding_within_the_cluster_lifted_off_and_frozen_eV": 2.19, "binding_of_that_frozen_cluster_to_the_slab_eV": 5.32, "distance_to_its_periodic_image_ang": 9.0, "atoms_from_its_middle_ang": ["Sb -1.00 -1.03 0.00", "Sb 1.00 1.03 0.00"], "nearest_slab_atoms_ang": ["Si 2.13 0.50 -2.30", "Si -2.13 -0.50 -2.30", "Si 0.49 2.19 -2.31", "Si -0.49 -2.19 -2.31"]}}, "states_in_HSE06+D3(BJ)": {"flat": {"moment_of_the_cell_muB": 0.0, "highest_filled_and_lowest_empty_level_on_the_mesh_from_the_vacuum_eV": [-5.22, -4.1]}, "clean slab": {"band_edges_from_the_vacuum_on_a_2x2_mesh_through_Gamma_eV": [-5.52, -4.79]}}, "lone_adatom": {"binding_against_the_free_atom_eV": {"r²SCAN+rVV10": 3.0, "PBEsol": 3.28, "rev-vdW-DF2": 2.97, "HSE06+D3(BJ)": 3.03}, "in_r²SCAN+rVV10": {"each_atom's_nearest_in_the_slab_ang": ["Si 2.57, Si 2.59"], "heights_over_the_clean_slab's_highest_atom_but_H_ang": [1.91], "largest_move_of_a_slab_atom_but_H_ang": 0.46, "bader_charge_e": 0.05, "atoms'_Hirshfeld_moments_muB": [0.8], "moment_of_the_cell_muB": 1.0, "highest_filled_and_lowest_empty_level_on_the_mesh_from_the_vacuum_eV": [-5.07, -4.55]}}, "free_atom's_unpaired_electrons": {"r²SCAN+rVV10": 3.0, "PBEsol": 3.0, "rev-vdW-DF2": 3.0, "HSE06+D3(BJ)": 3.0}, "clean_slab_in_r²SCAN+rVV10": {"band_edges_from_the_vacuum_on_a_2x2_mesh_through_Gamma_eV": [-5.36, -4.98]}, "notes_on_the_results": {"doubts": ["The lone adatom is only metastable. A separate search found one that stretches or opens a bond of the surface, and is more strongly bound by 0.18 eV in PBEsol (5% of its binding).", "The program questioned the state or energy of the lone adatom in HSE06+D3(BJ) (dispersion_reference_change), the flat cluster in HSE06+D3(BJ) (dispersion_reference_change) and the clean slab in HSE06+D3(BJ) (dispersion_reference_change)."]}, "run_times": ["relaxations with a learned potential, and not DFT, 5 runs (73 to 74 atoms): 1 to 12 s each on one shared H100.", "search for a cluster's structures on the learned potential PET-MAD-S v1.6.0, 2 runs (73 to 74 atoms): 184 to 464 s each on 8 vCPUs (AMD EPYC, Intel Xeon).", "search for a cluster's structures on the learned potential PET-OMat-S v1.0.0, 2 runs (73 to 74 atoms): 121 to 221 s each on 8 vCPUs (AMD EPYC).", "r²SCAN+rVV10 points of a first look at a cluster, in the DFT code, 6 runs (73 to 74 atoms): 62 to 169 s each on 8 vCPUs (AMD EPYC, AMD EPYC 9755, Intel Xeon).", "r²SCAN+rVV10 points of a first look at a cluster (first steps chosen on PET-OMat-S v1.0.0, corrected to them), in the DFT code, 6 runs (73 to 74 atoms): 66 to 176 s each on 8 vCPUs (AMD EPYC, AMD EPYC 9755, Intel Xeon).", "r²SCAN+rVV10 points that relax a cluster (first steps chosen on PET-OMat-S v1.0.0, corrected to them), in the DFT code, 4 runs (73 to 74 atoms): 111 to 633 s each on 8 vCPUs (AMD EPYC, Intel Xeon).", "r²SCAN+rVV10 points that relax a cluster, with the search for lower states, in the DFT code, 2 runs (73 to 74 atoms): 80 to 547 s each on 16 vCPUs (AMD EPYC, Intel Xeon).", "PBEsol points that relax a cluster, with the search for lower states, in the DFT code (74 atoms): 183 s on 16 vCPUs (Intel Xeon).", "rev-vdW-DF2 points that relax a cluster, with the search for lower states, in the DFT code (74 atoms): 62 s on 16 vCPUs (AMD EPYC).", "HSE06+D3(BJ) single point of a cluster on its slab, with the search for lower states, in the DFT code, 2 runs (73 to 74 atoms): 346 to 590 s each on 32 vCPUs (AMD EPYC, AMD EPYC 9755).", "r²SCAN+rVV10 single points of a cluster lifted off its slab, with the search for lower states, in the DFT code (2 atoms): 45 s on 8 vCPUs (AMD EPYC).", "r²SCAN+rVV10 relaxation of a clean slab (72 atoms): 71 s on 16 vCPUs (AMD EPYC).", "test of whether clusters break a slab's bonds, on the learned potential PET-MAD-S v1.6.0 (76 atoms): 100 s on 4 vCPUs (AMD EPYC).", "test of whether clusters break a slab's bonds, on the learned potential PET-OMat-S v1.0.0 (76 atoms): 78 s on 4 vCPUs (AMD EPYC).", "drawing of a cluster's random starts, 14 runs (73 to 78 atoms): 2 to 4 s each on 4 vCPUs (AMD EPYC, Intel Xeon).", "r²SCAN+rVV10 points of a first look at a cluster (first steps chosen on PET-MAD-S v1.6.0, corrected to them), in the DFT code, 3 runs (73 atoms): 96 to 125 s each on 8 vCPUs (AMD EPYC, AMD EPYC 9755).", "r²SCAN+rVV10 points that relax a cluster, in the DFT code (73 atoms): 37 s on 8 vCPUs (AMD EPYC).", "r²SCAN+rVV10 points that relax a cluster (first steps chosen on PET-MAD-S v1.6.0, corrected to them), in the DFT code (73 atoms): 90 s on 8 vCPUs (AMD EPYC).", "r²SCAN+rVV10 points that relax a cluster, with the search for lower states (first steps chosen on PET-MAD-S v1.6.0, corrected to them), in the DFT code (73 atoms): 139 s on 16 vCPUs (AMD EPYC).", "PBEsol relaxation of a clean slab, 2 runs (72 atoms): 16 to 53 s each on 16 vCPUs (AMD EPYC).", "PBEsol points that relax a cluster, with the search for lower states (first steps chosen on PET-MAD-S v1.6.0, corrected to them), in the DFT code (73 atoms): 79 s on 16 vCPUs (AMD EPYC).", "rev-vdW-DF2 relaxation of a clean slab, 2 runs (72 atoms): 32 to 65 s each on 16 vCPUs (AMD EPYC).", "rev-vdW-DF2 points that relax a cluster, with the search for lower states (first steps chosen on PET-MAD-S v1.6.0, corrected to them), in the DFT code (73 atoms): 89 s on 16 vCPUs (AMD EPYC).", "r²SCAN+rVV10 single point of a clean slab, with the search for lower states, in the DFT code (72 atoms): 67 s on 16 vCPUs (AMD EPYC).", "r²SCAN+rVV10 states of a free atom in the DFT code (1 atoms): 122 s on 8 vCPUs (AMD EPYC).", "r²SCAN+rVV10 single point of a clean slab, for its band edges, in the DFT code (72 atoms): 10 s on one H200.", "PBEsol single point of a clean slab, with the search for lower states, in the DFT code (72 atoms): 50 s on 16 vCPUs (AMD EPYC).", "PBEsol states of a free atom in the DFT code (1 atoms): 46 s on 8 vCPUs (Intel Xeon).", "rev-vdW-DF2 single point of a clean slab, with the search for lower states, in the DFT code (72 atoms): 58 s on 16 vCPUs (AMD EPYC).", "rev-vdW-DF2 states of a free atom in the DFT code (1 atoms): 109 s on 8 vCPUs (Intel Xeon).", "HSE06+D3(BJ) single point of a clean slab, with the search for lower states, in the DFT code (72 atoms): 29 s on one H100.", "HSE06+D3(BJ) states of a free atom in the DFT code (1 atoms): 38 s on 8 vCPUs (Intel Xeon).", "HSE06+D3(BJ) single point of a clean slab, for its band edges, in the DFT code (72 atoms): 12 s on one H200."]}